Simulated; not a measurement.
{"formula": "Ca3CrN4", "space_group": "Pbca", "property": "Bader charges", "method": {"name": "r²SCAN, with Bader's analysis of the density", "program": "our DFT code", "known_error": "In our tests on over 100 crystals, our DFT code's and VASP's mean charges of an element differed by 0.01 e in the median, and by about 0.3 e at most, in perchlorates, where our DFT code's match a calculation with all the electrons."}, "notes": ["A Bader charge is not an oxidation state: in a salt it's usually smaller, and in an alloy it also counts how the atoms share the space.", "Our own script averages the atoms' charges, and gives any maximum of the density on a bond between two like atoms of a non-metal or metalloid to those atoms.", "The remaining notes are on the crystal's structure and ground state.", "The gap in r²SCAN is typically 20 to 30% too narrow, by our tests."], "values": {"mean_charges_e": {"Ca": 1.49, "Cr": 1.74, "N": -1.55}, "mean_basin_volumes_Å3": {"Ca": 12.8, "Cr": 7.6, "N": 17.8}}, "structure": {"cell": {"a": 8.981, "b": 10.711, "c": 9.741}, "sites": [["Ca", "8c", 0.0259, 0.1042, 0.1275], ["Ca", "8c", 0.132, 0.6424, 0.0255], ["Ca", "8c", 0.1962, 0.1146, 0.7105], ["Cr", "8c", 0.1915, 0.1119, 0.3991], ["N", "8c", 0.0592, 0.0054, 0.3415], ["N", "8c", 0.1117, 0.2246, 0.5004], ["N", "8c", 0.1859, 0.5305, 0.5042], ["N", "8c", 0.2137, 0.6775, 0.2628]], "relaxed_in": "r²SCAN", "starting_structure": "a guess, made by putting other elements into another crystal's structure, and relaxing or resizing it with learned potentials"}, "ground_state": {"method": "r²SCAN", "program": "our DFT code", "energy_above_hull_meV_per_atom": 0, "magnetic_order": "none"}, "run_times": {"this_property": ["Our DFT code, r²SCAN single point with Bader charges (64 atoms, 54 k-points): 80 s on 16 vCPUs (Intel Xeon)."]}}